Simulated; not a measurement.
{"series": "On bare wurtzite ZnO(10-10), a reagent converts the oxide: one Zn atom leaves with Cl ligands, and the rest of the reagent stays", "what_changes": "the reagent", "about": "These values are gathered from the members' own records, and the series may have further members that aren't given here. A pair of members is compared in the methods that have both. The methods disagree on it if two put it in opposite orders, each by more than any stated margin, and it's otherwise too close to tell if one is within that margin. Signs are counted likewise. A percentage is null where the mean size is within the margin. Agreement between methods doesn't show that they're right.", "quantities": [{"quantity": "the energy of the conversion, in eV", "methods_and_checks": ["A model of a step in thermal atomic layer etching. Materials and reagents are varied systematically, so this pair needn't be a known or workable etch. Each value is the energy of its equation's right side less the left, so a large positive one is a very unfavourable step. What isn't in square brackets is a gas. Each gas is the one written molecule, though some would condense or form dimers, as those of Al and Ga do strongly. A conversion counts from the free reagent and the bare surface, so it includes the binding of all that stays. The merely adsorbed reagent may lie far lower, so a negative value doesn't show that the oxide is etched. Plane-wave PAW DFT, with no zero-point terms. Learned potentials proposed the structures, r²SCAN+rVV10 converged them, and any other method is a single point on those. RPBE has no dispersion term, so can put a state that dispersion binds, as it does a large adsorbed molecule, far too high. This sort of step hasn't been checked against measurements on surfaces. With two or more ligands on the atom, one search alone can miss a far lower form. "], "members": [{"member": "AlCl₃", "note": "[surface] + AlCl₃ → [converted surface, 1 Cl] + ZnCl₂.", "r²SCAN+rVV10": -2.39, "HSE06-D3(BJ)": -2.59, "rev-vdW-DF2": -2.37, "RPBE": -2.25, "ωB97M-V": -2.6}, {"member": "BCl₃", "note": "[surface] + BCl₃ → [converted surface, 1 Cl] + ZnCl₂.", "r²SCAN+rVV10": -2.87, "HSE06-D3(BJ)": -3.02, "rev-vdW-DF2": -2.95, "RPBE": -3.17, "ωB97M-V": -3.24}, {"member": "GaCl₃", "note": "[surface] + GaCl₃ → [converted surface, 1 Cl] + ZnCl₂.", "r²SCAN+rVV10": -1.34, "HSE06-D3(BJ)": -1.46, "rev-vdW-DF2": -1.27, "RPBE": -1.14, "ωB97M-V": -1.48}, {"member": "GeCl₄", "note": "[surface] + GeCl₄ → [converted surface, 2 Cl] + ZnCl₂.", "r²SCAN+rVV10": -1.72, "HSE06-D3(BJ)": -1.88, "rev-vdW-DF2": -1.62, "RPBE": -1.44, "ωB97M-V": -1.96}, {"member": "HfCl₄", "note": "[surface] + HfCl₄ → [converted surface, 2 Cl] + ZnCl₂.", "r²SCAN+rVV10": -2.8, "HSE06-D3(BJ)": -3.0, "rev-vdW-DF2": -2.62, "RPBE": -2.18, "ωB97M-V": -3.15}, {"member": "NbCl₅", "note": "[surface] + NbCl₅ → [converted surface, 3 Cl] + ZnCl₂. In the converted surface, 1 of the surface's own O has changed site. That state's energy includes this, on which the methods can differ much.", "r²SCAN+rVV10": -3.92, "HSE06-D3(BJ)": -4.31, "rev-vdW-DF2": -3.65, "RPBE": -3.35, "ωB97M-V": -4.48}, {"member": "SiCl₄", "note": "[surface] + SiCl₄ → [converted surface, 2 Cl] + ZnCl₂.", "r²SCAN+rVV10": -2.96, "HSE06-D3(BJ)": -3.2, "rev-vdW-DF2": -2.88, "RPBE": -2.72, "ωB97M-V": -3.31}, {"member": "SnCl₄", "note": "[surface] + SnCl₄ → [converted surface, 2 Cl] + ZnCl₂.", "r²SCAN+rVV10": -1.67, "HSE06-D3(BJ)": -1.68, "rev-vdW-DF2": -1.53, "RPBE": -1.1, "ωB97M-V": -1.75}, {"member": "TaCl₅", "note": "[surface] + TaCl₅ → [converted surface, 3 Cl] + ZnCl₂.", "r²SCAN+rVV10": -4.02, "HSE06-D3(BJ)": -4.37, "rev-vdW-DF2": -3.71, "RPBE": -3.32, "ωB97M-V": -4.51}, {"member": "TiCl₄", "note": "[surface] + TiCl₄ → [converted surface, 2 Cl] + ZnCl₂.", "r²SCAN+rVV10": -2.59, "HSE06-D3(BJ)": -2.88, "rev-vdW-DF2": -2.44, "RPBE": -2.15, "ωB97M-V": -2.93}, {"member": "WCl₆", "note": "[surface] + WCl₆ → [converted surface, 4 Cl] + ZnCl₂. In the converted surface, 1 of the surface's own O has changed site. That state's energy includes this, on which the methods can differ much.", "r²SCAN+rVV10": -5.83, "HSE06-D3(BJ)": -6.31, "rev-vdW-DF2": -5.3, "RPBE": -5.02, "ωB97M-V": -6.7}, {"member": "ZrCl₄", "note": "[surface] + ZrCl₄ → [converted surface, 2 Cl] + ZnCl₂.", "r²SCAN+rVV10": -2.75, "HSE06-D3(BJ)": -3.01, "rev-vdW-DF2": -2.6, "RPBE": -2.15, "ωB97M-V": -3.14}], "agreement": {"margin": 0.03, "all methods but RPBE": {"on_each_member's_sign": {"agree": 12, "disagree": 0}, "on_each_pair's_order": {"agree": 61, "disagree": 1, "too_close_to_tell": 4}}, "all methods": {"on_each_member's_sign": {"agree": 12, "disagree": 0}, "on_each_pair's_order": {"agree": 55, "disagree": 5, "too_close_to_tell": 6}}, "HSE06-D3(BJ) against r²SCAN+rVV10": {"on_each_member's_sign": {"agree": 12, "disagree": 0}, "on_each_pair's_order": {"agree": 63, "disagree": 0, "too_close_to_tell": 3}, "mean_difference": -0.237, "mean_absolute_difference_as_percent_of_the_mean_size": 8.2, "mean_absolute_difference_in_changes_between_members_as_percent_of_their_mean_size": 11.0}, "rev-vdW-DF2 against r²SCAN+rVV10": {"on_each_member's_sign": {"agree": 12, "disagree": 0}, "on_each_pair's_order": {"agree": 64, "disagree": 1, "too_close_to_tell": 1}, "mean_difference": 0.16, "mean_absolute_difference_as_percent_of_the_mean_size": 6.0, "mean_absolute_difference_in_changes_between_members_as_percent_of_their_mean_size": 12.7}, "ωB97M-V against r²SCAN+rVV10": {"on_each_member's_sign": {"agree": 12, "disagree": 0}, "on_each_pair's_order": {"agree": 64, "disagree": 0, "too_close_to_tell": 2}, "mean_difference": -0.366, "mean_absolute_difference_as_percent_of_the_mean_size": 12.6, "mean_absolute_difference_in_changes_between_members_as_percent_of_their_mean_size": 17.0}, "RPBE against r²SCAN+rVV10": {"on_each_member's_sign": {"agree": 12, "disagree": 0}, "on_each_pair's_order": {"agree": 57, "disagree": 5, "too_close_to_tell": 4}, "mean_difference": 0.406, "mean_absolute_difference_as_percent_of_the_mean_size": 15.7, "mean_absolute_difference_in_changes_between_members_as_percent_of_their_mean_size": 25.6}}}]}